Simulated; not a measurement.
{"series": "A film of Hf₀.₅Zr₀.₅O₂, 8 cation planes thick, at the polar bulk's lattice, between W(110) electrodes", "what_changes": "the film's phase, on a face of the fluorite's cube", "about": "These values are gathered from the members' own records, and the series may have further members that aren't given here. A pair of members is compared in the methods that have both. The methods disagree on it if two put it in opposite orders, each by more than any stated margin, and it's otherwise too close to tell if one is within that margin. Signs are counted likewise. A percentage is null where the mean size is within the margin. Agreement between methods doesn't show that they're right.", "quantities": [{"quantity": "the mean of the two faces' electron barriers, with HSE06's band edges, in eV", "methods_and_checks": ["Each is a shorted, periodic stack at 0 K, relaxed in r²SCAN+rVV10 in VASP from one domain, with interfaces that the learned potential PET-MAD proposed. The other methods are single points on that structure. The electrodes are strained onto the film, by amounts and in cells that can differ between members. An alloy is one ordered arrangement. A stack with an electrode of pure Fe, Co or Ni has collinear spin, and any other has no spin, even if it's magnetic. A barrier is the distance from the Fermi level to the film's band edge, extrapolated to its outermost cations along the straight line of the electrostatic potential at its middle's atoms, whose slope is the field. In a polar (001) fluorite that line is fitted with a tail from each face, which falls to 31% a plane, so its field is the one that the middle would have without the faces' distortions. The values with HSE06's edges are r²SCAN+rVV10's, moved by HSE06's shift of the edge in the film's bulk, so for one bulk their changes are r²SCAN+rVV10's own. These ideal interfaces miss our marks against measured ones, which are rough, oxidised and full of defects. Our 52 barriers with HSE06's edges are a mean of 0.6 eV (28%) off, counting three that we couldn't calculate as wholly wrong, and their changes between electrodes 0.47 eV (94%), with 71% of signs right. In GaN the Fermi level always came out too near the valence band, by up to 1.2 eV. In our own tests, HSE06 in the whole stack differed from its edges alone by a mean of 0.15 eV, and by up to 0.7 (25%). An electrode twice as thick moved two stacks' barriers by up to 0.07 eV (3%), and Quantum ESPRESSO matched VASP's PBEsol barriers to a mean of 0.01 eV (under 1%). Faces of nearly the same energy can have very different barriers, and the search can miss a lower one. Between HfO₂, Hf₀.₅Zr₀.₅O₂ and ZrO₂ on one electrode, beyond the usual shift between those films, 30% of the barriers differed by over 0.25 eV (14% of their mean), and the worst by 2.5 eV, which can reverse the change on switching. So such a difference may come from the face that was found, and not from the film or electrode."], "members": [{"member": "monoclinic (P2₁/c)", "note": "The film is reconstructed at a face, which can move a barrier by several tenths of an eV. It has doubts on the k-mesh.", "HSE06's edges on r²SCAN+rVV10's line-up": 1.47}, {"member": "polar (Pca2₁)", "HSE06's edges on r²SCAN+rVV10's line-up": 2.22}, {"member": "tetragonal (P4₂/nmc)", "HSE06's edges on r²SCAN+rVV10's line-up": 1.59}]}, {"quantity": "the mean of the two faces' electron barriers, in eV", "methods_and_checks": ["Each is a shorted, periodic stack at 0 K, relaxed in r²SCAN+rVV10 in VASP from one domain, with interfaces that the learned potential PET-MAD proposed. The other methods are single points on that structure. The electrodes are strained onto the film, by amounts and in cells that can differ between members. An alloy is one ordered arrangement. A stack with an electrode of pure Fe, Co or Ni has collinear spin, and any other has no spin, even if it's magnetic. A barrier is the distance from the Fermi level to the film's band edge, extrapolated to its outermost cations along the straight line of the electrostatic potential at its middle's atoms, whose slope is the field. In a polar (001) fluorite that line is fitted with a tail from each face, which falls to 31% a plane, so its field is the one that the middle would have without the faces' distortions. These ideal interfaces miss our marks against measured ones, which are rough, oxidised and full of defects. Our 52 barriers with HSE06's edges are a mean of 0.6 eV (28%) off, counting three that we couldn't calculate as wholly wrong, and their changes between electrodes 0.47 eV (94%), with 71% of signs right. In GaN the Fermi level always came out too near the valence band, by up to 1.2 eV. In our own tests, HSE06 in the whole stack differed from its edges alone by a mean of 0.15 eV, and by up to 0.7 (25%). An electrode twice as thick moved two stacks' barriers by up to 0.07 eV (3%), and Quantum ESPRESSO matched VASP's PBEsol barriers to a mean of 0.01 eV (under 1%). Faces of nearly the same energy can have very different barriers, and the search can miss a lower one. Between HfO₂, Hf₀.₅Zr₀.₅O₂ and ZrO₂ on one electrode, beyond the usual shift between those films, 30% of the barriers differed by over 0.25 eV (14% of their mean), and the worst by 2.5 eV, which can reverse the change on switching. So such a difference may come from the face that was found, and not from the film or electrode."], "members": [{"member": "monoclinic (P2₁/c)", "note": "The film is reconstructed at a face, which can move a barrier by several tenths of an eV. It has doubts on the k-mesh.", "r²SCAN+rVV10": 1.08, "PBEsol": 0.83, "LDA": 0.77, "RPBE": 0.93, "TASK": 1.45}, {"member": "polar (Pca2₁)", "r²SCAN+rVV10": 1.8, "PBEsol": 1.52, "LDA": 1.47, "RPBE": 1.59, "TASK": 2.14}, {"member": "tetragonal (P4₂/nmc)", "r²SCAN+rVV10": 1.16, "PBEsol": 0.93, "LDA": 0.86, "RPBE": 0.98, "TASK": 1.41}], "agreement": {"margin": 0.05, "all methods": {"on_each_member's_sign": {"agree": 3, "disagree": 0}, "on_each_pair's_order": {"agree": 2, "disagree": 0, "too_close_to_tell": 1}}, "PBEsol against r²SCAN+rVV10": {"on_each_member's_sign": {"agree": 3, "disagree": 0}, "on_each_pair's_order": {"agree": 3, "disagree": 0}, "mean_difference": -0.253, "mean_absolute_difference_as_percent_of_the_mean_size": 18.8, "mean_absolute_difference_in_changes_between_members_as_percent_of_their_mean_size": 6.9}, "LDA against r²SCAN+rVV10": {"on_each_member's_sign": {"agree": 3, "disagree": 0}, "on_each_pair's_order": {"agree": 3, "disagree": 0}, "mean_difference": -0.313, "mean_absolute_difference_as_percent_of_the_mean_size": 23.3, "mean_absolute_difference_in_changes_between_members_as_percent_of_their_mean_size": 4.2}, "RPBE against r²SCAN+rVV10": {"on_each_member's_sign": {"agree": 3, "disagree": 0}, "on_each_pair's_order": {"agree": 2, "disagree": 0, "too_close_to_tell": 1}, "mean_difference": -0.18, "mean_absolute_difference_as_percent_of_the_mean_size": 13.4, "mean_absolute_difference_in_changes_between_members_as_percent_of_their_mean_size": 8.3}, "TASK against r²SCAN+rVV10": {"on_each_member's_sign": {"agree": 3, "disagree": 0}, "on_each_pair's_order": {"agree": 2, "disagree": 0, "too_close_to_tell": 1}, "mean_difference": 0.32, "mean_absolute_difference_as_percent_of_the_mean_size": 23.8, "mean_absolute_difference_in_changes_between_members_as_percent_of_their_mean_size": 16.7}}}, {"quantity": "the energy over the polar capacitor's, in meV per formula unit", "methods_and_checks": ["Each is a shorted, periodic stack at 0 K, relaxed in r²SCAN+rVV10 in VASP from one domain, with interfaces that the learned potential PET-MAD proposed. The other methods are single points on that structure. The electrodes are strained onto the film, by amounts and in cells that can differ between members. An alloy is one ordered arrangement. A stack with an electrode of pure Fe, Co or Ni has collinear spin, and any other has no spin, even if it's magnetic. These energies have no measured values to be checked against. Faces of nearly the same energy can have very different barriers, and the search can miss a lower one. Between HfO₂, Hf₀.₅Zr₀.₅O₂ and ZrO₂ on one electrode, beyond the usual shift between those films, 30% of the barriers differed by over 0.25 eV (14% of their mean), and the worst by 2.5 eV, which can reverse the change on switching. So such a difference may come from the face that was found, and not from the film or electrode."], "members": [{"member": "monoclinic (P2₁/c)", "note": "The film is reconstructed at a face, which can move a barrier by several tenths of an eV. It has doubts on the k-mesh.", "r²SCAN+rVV10": 3.68, "PBEsol": -9.81, "LDA": 1.77, "RPBE": -53.54}, {"member": "tetragonal (P4₂/nmc)", "r²SCAN+rVV10": 65.63, "PBEsol": 60.57, "LDA": 52.27, "RPBE": 78.87}], "agreement": {"margin": 3.0, "all methods": {"on_each_member's_sign": {"agree": 1, "disagree": 1}, "on_each_pair's_order": {"agree": 1, "disagree": 0}}, "PBEsol against r²SCAN+rVV10": {"on_each_member's_sign": {"agree": 1, "disagree": 1}, "on_each_pair's_order": {"agree": 1, "disagree": 0}, "mean_difference": -9.27, "mean_absolute_difference_as_percent_of_the_mean_size": 26.8, "mean_absolute_difference_in_changes_between_members_as_percent_of_their_mean_size": 13.6}, "LDA against r²SCAN+rVV10": {"on_each_member's_sign": {"agree": 1, "disagree": 0, "too_close_to_tell": 1}, "on_each_pair's_order": {"agree": 1, "disagree": 0}, "mean_difference": -7.63, "mean_absolute_difference_as_percent_of_the_mean_size": 22.0, "mean_absolute_difference_in_changes_between_members_as_percent_of_their_mean_size": 18.5}, "RPBE against r²SCAN+rVV10": {"on_each_member's_sign": {"agree": 1, "disagree": 1}, "on_each_pair's_order": {"agree": 1, "disagree": 0}, "mean_difference": -22.0, "mean_absolute_difference_as_percent_of_the_mean_size": 101.7, "mean_absolute_difference_in_changes_between_members_as_percent_of_their_mean_size": 113.7}}}]}